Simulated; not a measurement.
{"formula": "KMo2S4", "space_group": "P2", "property": "band gap", "method": {"name": "HSE06, without phonons or spin–orbit coupling, but for the values that name the coupling", "program": "dft", "known_error": "In our tests on 27 semiconductors to which it gave under 1 eV, HSE06 missed the measured gap by 0.2 eV on average."}, "notes": ["HSE06's band edges were sought on its k-mesh, at points where the ground state's bands lie at or near their edges, and where its own levels pointed to a narrower gap. So a place that symmetry doesn't fix is usually taken from those bands, and is only rough.", "Coordinates of k are in the reciprocal axes of the conventional cell."], "structure": {"cell": {"a": 6.612, "b": 5.763, "c": 15.919, "beta": 90.7}, "sites": [["K", "1a", 0, 0, 0], ["K", "1b", 0, 0.2085, 0.5], ["K", "1c", 0.5, 0.2619, 0], ["K", "1d", 0.5, 0.709, 0.5], ["Mo", "2e", 0.0162, 0.3457, 0.7493], ["Mo", "2e", 0.2465, 0.7375, 0.756], ["Mo", "2e", 0.2542, 0.7346, 0.2427], ["Mo", "2e", 0.4765, 0.3478, 0.7502], ["S", "2e", 0.0003, 0.6234, 0.8588], ["S", "2e", 0.0056, 0.9558, 0.3281], ["S", "2e", 0.2442, 0.4661, 0.6432], ["S", "2e", 0.2484, 0.1236, 0.8389], ["S", "2e", 0.2512, 0.133, 0.1687], ["S", "2e", 0.2573, 0.4471, 0.3488], ["S", "2e", 0.4926, 0.9618, 0.6725], ["S", "2e", 0.498, 0.6349, 0.8593]], "relaxed_in": "r²SCAN", "starting_structure": "a guess, made by putting other elements into another crystal's structure, and relaxing or resizing it with learned potentials"}, "values": {"band_gap_eV": 0.69, "gap_type": "indirect", "valence_top_at": "near k = (0.5, 0.32, 0)", "conduction_bottom_at": "zone-boundary point k = (0, 0.5, 0)", "least_direct_gap_eV": 1.14, "least_direct_gap_at": "near k = (0.38, 0.5, 0.03)", "band_gap_with_spin_orbit_eV": 0.7}, "ground_state": {"method": "r²SCAN", "program": "dft", "energy_above_hull_meV_per_atom": 0, "band_gap_eV": 0.28, "magnetic_order": "none"}, "notes_on_the_results": {"notes": ["The gap with spin–orbit coupling is HSE06's, plus the 0.01 eV that the coupling adds to the gap in r²SCAN on this structure.", "The remaining notes are on the crystal's structure and ground state.", "The crystal's relaxation began in space group P1 with 28 atoms in the primitive cell, and ended within 0.03 Å of the higher symmetry of space group P2."]}, "run_times": {"this_property": ["HSE06 single point with band energies (28 atoms, 16 k-points, bands at 8 k-points): 72 s on 32 vCPUs (Intel Xeon).", "HSE06 single point (28 atoms, 16 k-points): 53 s on 32 vCPUs (Intel Xeon).", "r²SCAN+SOC single point with band energies (28 atoms, 24 k-points, with a search for the band edges over many further k-points): 4.7 min on 16 vCPUs (Intel Xeon).", "Together these used 2.4 vCPU-hours.", "Of these, the runs added for a study of the band edges with spin–orbit coupling (methods run: r²SCAN+SOC) used 75 vCPU-minutes.", "A calculation may also rest on runs that weren't added for it."]}}